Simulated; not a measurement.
{"material": "Im-3m W(110) on R3m MoS₂(0001)", "family": "metals on semiconductors and insulators", "design": {"substrate": "MoS2 R3m", "film": "W", "fit": 1}, "method": "One abrupt interface between two stoichiometric slabs in vacuum, at 0 K, with the film strained to the substrate. Indices are on the axes of each space group's standard setting. Each crystal was relaxed beforehand in r²SCAN+rVV10 in VASP. The learned potential PET-MAD ranked its faces and endings, and with D3 chose the arrangement, and but for magnetic metals and some other magnets set the film's thinning and inner displacements and each slab's far face, which DFT holds as they are. r²SCAN+rVV10 in our DFT code (PAW, 480 eV, dipole correction) relaxed up to 6 Å on each side of the interface, and the same atoms of each slab alone, for up to three pairs of endings. The values are those of the pair with the highest work of separation less the cost of its two cuts, which is the potential's less what the bare slabs gain in DFT. Band edges are those of the unstrained bulk crystals in HSE06, plus any spin–orbit shift from r²SCAN in VASP, lined up by the atoms' potentials in each slab's middle, and followed to the interface along any field there.", "check_against_measurements": {"summary": "The barriers were compared with published measurements on 249 pairs, whatever face was measured and with a pair's two barriers related by its measured gap, and were 0.45 eV off for electrons and 0.53 for holes (root mean square), with the largest misses on wide gaps. Their differences between two substrates under one metal beat predicting none, though for electrons only narrowly without the gaps of over 5 eV, but those between two metals on one substrate didn't: they were 0.44 eV off against 0.38, though 70% of those measured at 0.2 eV or more had the right sign. The works were compared with those of 62 pairs, mostly from liquid drops on ceramics or glass and then raised by 28% (the median by which the solid metals' calculated surface energies exceed their liquids' measured surface tensions), and were 0.76 J/m² too high on average, most of all on nitrides, SiC and diamond, and their differences were worse than predicting none (1.04 against 0.54 J/m²). The dipole is unchecked. Where two metals' barriers were calculated to differ by 0.65 eV or more, the measured difference was typically a third of that, so a ranking of metals is the calculation's, and may not hold in real contacts. The 25 electron barriers that were calculated at 0.6 eV or less, with 1.5 eV or more for holes, were 0.5 eV too low on average. About a fifth of the library was added after this comparison: most of its magnets, ordered alloys and semimetals, every crystal of over 24 atoms, and those with Pr, Nd or a noble gas. Eleven electron barriers with those metals, seven of them Cr's, were then 0.77 eV off, or 0.43 without Cr on BN, which was 2.2 eV too low. Three more were stopped unfinished.", "properties": {"electron barrier": {"bar": "missed, with an error in a change of substrate of 0.63 eV, against a bar of 0.40 and 1.31 for predicting no change", "least_change_taken_as_resolved": "0.65 eV"}, "hole barrier": {"bar": "missed, with an error in a change of substrate of 0.80 eV, against a bar of 0.40 and 1.71 for predicting no change", "least_change_taken_as_resolved": "0.8 eV"}}, "failed": {"a barrier's change between two metals on one substrate": "an error of 0.44 eV, against a bar of 0.40 and 0.38 for predicting no change", "work of separation": "an error in a change of 1.04 J/m², against a bar of 0.45 and 0.54 for predicting no change"}}, "warnings": ["Nothing tests how far the two crystals would react in time, or whether this interface could be grown. Other faces, endings or oxygen contents can give very different values."], "caution": "Some of these results are doubtful; see the notes after them.", "substrate": {"formula": "MoS2", "space_group": "R3m", "lattice_lengths_A": [3.178, 3.178, 18.608], "face": "(0001)", "cells_in_the_ending": 1, "outer_planes_before_relaxing": "S, Mo at 1.6 Å", "on_the_relaxed_bare_face": "each element's outermost atom lies at a depth of 0.0 Å for S and 1.6 Å for Mo", "hse06_gap_eV": 1.41, "r2scan_rvv10_gap_without_spin_orbit_coupling_eV": 1.02, "spin_orbit_coupling_included": true, "bare_ionisation_energy_eV": 5.74, "bare_electron_affinity_eV": 4.33}, "film": {"formula": "W", "space_group": "Im-3m", "lattice_lengths_A": [3.159, 3.159, 3.159], "face": "(110)", "cells_in_the_ending": 1, "outer_planes_before_relaxing": "W, W at 2.2 Å", "note": "The lattice lengths are the unstrained crystal's, and the bare levels the strained film's.", "bare_work_function_eV": 4.88}, "fit": "6 cells of W(110) on 5 of MoS₂(0001), with [1-1-1] along [10-10], in 43.7 Å² and 96 atoms; the film is strained by +2.7% and +0.6% in the plane and −1.1% along its normal", "values": {"electron_barrier_eV": 0.67, "hole_barrier_eV": 0.74, "work_of_separation_J_per_m2": 1.59, "shortest_distance_across_A": 2.38, "interface_dipole_eV": -0.11}, "standard_errors": {}, "definitions": {"electron_barrier_eV": "The substrate's conduction edge less the Fermi level.", "hole_barrier_eV": "The Fermi level less the substrate's valence edge.", "work_of_separation_J_per_m2": "The energy to part the interface into two relaxed slabs, with the film still strained.", "shortest_distance_across_A": "The shortest distance between an atom of the substrate and one of the film.", "interface_dipole_eV": "How far joining raises the film's levels against the substrate's, from where a common vacuum level puts them."}, "search": ["the learned potential PET-MAD, with D3's dispersion, relaxed 32 placings, and has a work of separation of 1.73 J/m² for this one", "MoS₂ ends, before relaxing and in one cell of its face, in S, Mo at 1.6 Å"], "other_endings": [], "bonding": "shortest distance across 2.38 Å (W–S, the film's atom first); contacts within 1.17 times their covalent radii and 0.7 Å of both atoms' shortest: W–S 20.6 per nm² at 2.38–2.82 Å", "structure": {"cell_A": [[0.0, 5.504, 0.0], [-7.944, -2.752, 0.0], [0.0, 0.0, 48.0]], "symbols": "S Mo S S Mo S S Mo S S Mo S S Mo S S Mo S S Mo S S Mo S S Mo S S Mo S S Mo S S Mo S S Mo S S Mo S S Mo S S Mo S S Mo S S Mo S S Mo S S Mo S W W W W W W W W W W W W W W W W W W W W W W W W W W W W W W W W W W W W", "substrate_atoms": 60, "positions_from_the_learned_potential_A": [[-4.77, 0.93, 6.64], [-4.77, 2.76, 8.19], [-4.77, 0.93, 9.75], [-6.36, 0.0, 12.78], [-6.36, 1.83, 14.33], [-6.36, 0.0, 15.89], [-6.36, 1.83, 18.98], [-4.77, 0.92, 20.54], [-6.36, 1.83, 22.09], [-4.74, 0.87, 25.04], [-4.74, 2.71, 26.57], [-4.83, 0.97, 28.26], [-1.59, 0.93, 6.64], [-1.59, 2.76, 8.19], [-1.59, 0.93, 9.75], [-3.18, 0.0, 12.78], [-3.18, 1.83, 14.33], [-3.18, 0.0, 15.89], [-3.18, 1.83, 18.98], [-1.59, 0.92, 20.54], [-3.18, 1.83, 22.09], [-1.58, 0.89, 25.14], [-1.58, 2.75, 26.63], [-1.54, 0.9, 28.46], [-3.18, 3.68, 6.64], [-3.18, 0.01, 8.19], [-3.18, 3.68, 9.75], [-4.77, 2.75, 12.78], [-4.77, -0.92, 14.33], [-4.77, 2.75, 15.89], [-4.77, -0.92, 18.98], [-3.18, 3.67, 20.54], [-4.77, -0.92, 22.09], [-3.14, 3.69, 25.07], [-3.2, -0.0, 26.65], [-3.2, 3.61, 28.16], [-6.36, -1.83, 6.64], [-6.36, 0.01, 8.19], [-6.36, -1.82, 9.75], [-0.0, 0.0, 12.78], [-0.0, 1.83, 14.33], [-7.94, -2.75, 15.89], [-0.0, 1.83, 18.98], [-6.36, -1.83, 20.54], [-7.94, -0.92, 22.09], [-6.38, -1.84, 25.06], [-6.37, 0.04, 26.59], [-6.27, -1.79, 28.14], [-0.0, 3.68, 6.64], [-0.0, 0.01, 8.19], [-0.0, 3.68, 9.75], [-1.59, 2.75, 12.78], [-1.59, 4.59, 14.33], [-1.59, 2.75, 15.89], [-1.59, 4.59, 18.98], [-0.0, 3.67, 20.54], [-1.59, 4.59, 22.09], [-0.02, 3.69, 25.07], [-7.92, 2.72, 26.66], [-0.01, 3.62, 28.31], [-4.55, -0.48, 41.36], [-5.88, -1.4, 39.24], [-4.56, -0.48, 37.04], [-5.88, -1.4, 34.83], [-4.55, -0.48, 32.64], [-5.92, -1.46, 30.49], [-4.55, 2.27, 41.36], [-5.88, 1.36, 39.24], [-4.56, 2.27, 37.04], [-5.88, 1.36, 34.83], [-4.56, 2.27, 32.64], [-5.82, 1.34, 30.5], [-1.9, 1.36, 41.36], [-3.23, 0.44, 39.24], [-1.91, 1.36, 37.04], [-3.23, 0.44, 34.83], [-1.92, 1.37, 32.6], [-3.23, 0.48, 30.4], [-7.2, -2.31, 41.36], [-0.58, 5.03, 39.24], [-7.2, -2.31, 37.04], [-0.59, 5.03, 34.83], [-7.22, -2.32, 32.62], [-0.57, 5.01, 30.44], [-1.9, 4.11, 41.36], [-3.23, 3.19, 39.24], [-1.91, 4.11, 37.04], [-3.23, 3.19, 34.84], [-1.89, 4.13, 32.61], [-3.24, 3.27, 30.5], [-7.2, 0.44, 41.36], [-0.58, 2.27, 39.24], [-7.2, 0.44, 37.04], [-0.59, 2.27, 34.83], [-7.2, 0.43, 32.63], [-0.56, 2.3, 30.44]], "relaxed_positions_A": [[-4.77, 0.93, 6.64], [-4.77, 2.76, 8.19], [-4.77, 0.93, 9.75], [-6.36, 0.0, 12.78], [-6.36, 1.83, 14.33], [-6.36, 0.0, 15.89], [-6.36, 1.83, 18.98], [-4.77, 0.92, 20.54], [-6.36, 1.83, 22.09], [-4.75, 0.88, 25.13], [-4.77, 2.75, 26.61], [-4.91, 0.96, 28.29], [-1.59, 0.93, 6.64], [-1.59, 2.76, 8.19], [-1.59, 0.93, 9.75], [-3.18, 0.0, 12.78], [-3.18, 1.83, 14.33], [-3.18, 0.0, 15.89], [-3.18, 1.83, 18.98], [-1.59, 0.92, 20.54], [-3.18, 1.83, 22.09], [-1.61, 0.9, 25.22], [-1.62, 2.75, 26.69], [-1.52, 0.88, 28.54], [-3.18, 3.68, 6.64], [-3.18, 0.01, 8.19], [-3.18, 3.68, 9.75], [-4.77, 2.75, 12.78], [-4.77, -0.92, 14.33], [-4.77, 2.75, 15.89], [-4.77, -0.92, 18.98], [-3.18, 3.67, 20.54], [-4.77, -0.92, 22.09], [-3.16, 3.71, 25.14], [-3.2, -0.01, 26.77], [-3.24, 3.59, 28.22], [-6.36, -1.83, 6.64], [-6.36, 0.01, 8.19], [-6.36, -1.82, 9.75], [0.0, 0.0, 12.78], [0.0, 1.83, 14.33], [-7.94, -2.75, 15.89], [0.0, 1.83, 18.98], [-6.36, -1.83, 20.54], [-7.94, -0.92, 22.09], [-6.39, -1.84, 25.09], [-6.4, 0.01, 26.62], [-6.3, -1.79, 28.18], [-0.0, 3.68, 6.64], [-0.0, 0.01, 8.19], [-0.0, 3.68, 9.75], [-1.59, 2.75, 12.78], [-1.59, 4.59, 14.33], [-1.59, 2.75, 15.89], [-1.59, 4.59, 18.98], [0.0, 3.67, 20.54], [-1.59, 4.59, 22.09], [-0.05, 3.68, 25.13], [-7.93, 2.75, 26.7], [-0.02, 3.62, 28.34], [-4.52, -0.48, 41.42], [-5.85, -1.4, 39.3], [-4.53, -0.48, 37.09], [-5.85, -1.4, 34.88], [-4.52, -0.48, 32.69], [-5.89, -1.44, 30.55], [-4.52, 2.27, 41.42], [-5.85, 1.36, 39.3], [-4.53, 2.27, 37.09], [-5.85, 1.36, 34.88], [-4.53, 2.28, 32.7], [-5.79, 1.35, 30.55], [-1.87, 1.36, 41.42], [-3.2, 0.44, 39.3], [-1.88, 1.36, 37.09], [-3.2, 0.44, 34.87], [-1.89, 1.35, 32.64], [-3.21, 0.46, 30.47], [-7.17, -2.31, 41.42], [-0.55, 5.03, 39.3], [-7.17, -2.31, 37.09], [-0.56, 5.03, 34.87], [-7.19, -2.32, 32.67], [-0.53, 5.01, 30.44], [-1.87, 4.11, 41.42], [-3.2, 3.19, 39.3], [-1.88, 4.11, 37.09], [-3.19, 3.19, 34.88], [-1.86, 4.12, 32.66], [-3.23, 3.24, 30.57], [-7.17, 0.44, 41.42], [-0.55, 2.27, 39.3], [-7.17, 0.44, 37.09], [-0.55, 2.27, 34.87], [-7.18, 0.43, 32.67], [-0.55, 2.3, 30.46]], "largest_force_eV_per_A": 0.036}, "notes_on_the_results": {"known_limit": "Against measurements of liquid metals on crystals with a gap, this method's works of separation did worse than predicting no change. They are those of ideal, clean faces, and can be many times the measured ones, above all on diamond, SiC and nitrides. Our DFT code often warns that a k-mesh, which is shifted off Γ, lacks the crystal's symmetry. For 107 bulk crystals with that warning, the HSE06 gaps were within 0.1 eV of VASP's. Its effect on the slabs is untested. "}, "run_times": ["structure search with the learned potential PET-MAD and D3 (96 atoms): 158 s on 16 vCPUs (AMD EPYC).", "r²SCAN+rVV10 potentials and edges of a bulk crystal in our DFT code (3 atoms): 9 s on 16 vCPUs (AMD EPYC).", "HSE06 band edges of a bulk crystal in our DFT code (3 atoms): 17 s on 16 vCPUs (AMD EPYC).", "r²SCAN+rVV10 relaxation of a slab in our DFT code, 3 runs (36 to 96 atoms): 26 to 217 s each on 16 vCPUs (AMD EPYC).", "r²SCAN+rVV10 single point of a slab in our DFT code, 3 runs (36 to 96 atoms): 52 to 180 s each on 16 vCPUs (AMD EPYC, Intel Xeon)."]}